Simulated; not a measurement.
{"formula": "Pd3Sb", "space_group": "I4/mmm", "property": "Bader charges", "method": {"name": "r²SCAN, with Bader's analysis of the density", "program": "our DFT code", "known_error": "In our tests on over 100 crystals, our DFT code's and VASP's mean charges of an element differed by 0.01 e in the median, and by about 0.3 e at most, in perchlorates, where our DFT code's match a calculation with all the electrons."}, "notes": ["Sites are numbered by element in the order of the structure's list, and are given only where an element's atoms differ by 0.05 e or more.", "A Bader charge is not an oxidation state: in a salt it's usually smaller, and in an alloy it also counts how the atoms share the space.", "Our own script averages the atoms' charges, and gives any maximum of the density on a bond between two like atoms of a non-metal or metalloid to those atoms.", "Electrons between the atoms, as in an electride, count as an atom's unless the density has a maximum there.", "The values leave out spin–orbit coupling."], "structure": {"cell": {"a": 3.99, "c": 16.344}, "sites": [["Pd", "4c", 0, 0.5, 0], ["Pd", "4d", 0, 0.5, 0.25], ["Pd", "4e", 0, 0, 0.1198], ["Sb", "4e", 0, 0, 0.3692]], "relaxed_in": "r²SCAN", "starting_structure": "a guess, made by putting other elements into another crystal's structure, and relaxing or resizing it with learned potentials"}, "values": {"mean_charges_e": {"Pd": -0.21, "Sb": 0.62}, "charges_of_unlike_sites_e": {"Pd1": -0.17, "Pd2": -0.23, "Pd3": -0.23}, "mean_basin_volumes_Å3": {"Pd": 15.9, "Sb": 17.4}}, "ground_state": {"method": "r²SCAN", "program": "our DFT code", "energy_above_hull_meV_per_atom": 46, "magnetic_order": "none"}, "notes_on_the_results": {"notes": ["The remaining notes are on the crystal's structure and ground state.", "Another structure of this formula, one built by analogy with a form of Pd₃Bi, in space group Pmma, lies 6 meV per atom below the crystal."]}, "run_times": {"this_property": ["Our DFT code, r²SCAN single point with Bader charges (8 atoms, 675 k-points): 21 s on 4 vCPUs (Intel Xeon)."]}}